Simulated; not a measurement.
{"material": "Pm-3m NbO(100) on C2/m BiS₂(10-1)", "family": "metals on semiconductors and insulators", "design": {"substrate": "BiS2", "film": "NbO", "fit": 1}, "method": "One abrupt interface between two stoichiometric slabs in vacuum, at 0 K, with the film strained to the substrate. Indices are on the axes of each space group's standard setting. Each crystal was relaxed beforehand in r²SCAN+rVV10 in VASP. The learned potential PET-MAD ranked its faces and endings, and with D3 chose the arrangement, and but for magnetic metals and some other magnets set the film's thinning and inner displacements and each slab's far face, which DFT holds as they are. r²SCAN+rVV10 in our DFT code (PAW, 480 eV, dipole correction) relaxed up to 6 Å on each side of the interface, and the same atoms of each slab alone, for up to three pairs of endings. The values are those of the pair with the highest work of separation less the cost of its two cuts, which is the potential's less what the bare slabs gain in DFT. That pair's bare substrate is then looked up in a table, made once beforehand, of the slabs that this library's calculations relaxed for the same cut of that face. The lowest in the same cell and on the same k-mesh is taken, unless one on another mesh, or in a smaller cell that tiles this one, is clearly lower. Any with more paired anions is passed over. The table's slab is run as it stands, in this cell and on this k-mesh, and here it's 0.09 J/m² lower than the search's own. So the work of separation, the substrate's bare levels and the dipole are that slab's. The bare film is the search's own, and may not be its lowest. The field that carries the joined cell's band edges to the interface is still fitted with the search's own slab. Band edges are those of the unstrained bulk crystals in HSE06, plus any spin–orbit shift, lined up by the atoms' potentials in each slab's middle, and followed to the interface along any field there. The spin–orbit shifts of BiS₂ are HSE06's own, on that build. They're how far the whole zone's edges move, against the mean potential, when the coupling is turned on.", "check_against_measurements": {"summary": "The barriers were compared with published measurements on 249 pairs, whatever face was measured and with a pair's two barriers related by its measured gap, and were 0.45 eV off for electrons and 0.53 for holes (root mean square), with the largest misses on wide gaps. Their differences between two substrates under one metal beat predicting none, though for electrons only narrowly without the gaps of over 5 eV, but those between two metals on one substrate didn't: they were 0.44 eV off against 0.38, though 70% of those measured at 0.2 eV or more had the right sign. The works were compared with those of 62 pairs, mostly from liquid drops on ceramics or glass and then raised by 28% (the median by which the solid metals' calculated surface energies exceed their liquids' measured surface tensions), and were 0.76 J/m² too high on average, most of all on nitrides, SiC and diamond, and their differences were worse than predicting none (1.04 against 0.54 J/m²). The dipole is unchecked. Where two metals' barriers were calculated to differ by 0.65 eV or more, the measured difference was typically a third of that, so a ranking of metals is the calculation's, and may not hold in real contacts. The 25 electron barriers that were calculated at 0.6 eV or less, with 1.5 eV or more for holes, were 0.5 eV too low on average. About a fifth of the library was added after this comparison: most of its magnets, ordered alloys and semimetals, every crystal of over 24 atoms, and those with Pr, Nd or a noble gas. Eleven electron barriers with those metals, seven of them Cr's, were then 0.77 eV off, or 0.43 without Cr on BN, which was 2.2 eV too low. Three more were stopped unfinished.", "properties": {"electron barrier": {"bar": "missed, with an error in a change of substrate of 0.63 eV, against a bar of 0.40 and 1.31 for predicting no change", "least_change_taken_as_resolved": "0.65 eV"}, "hole barrier": {"bar": "missed, with an error in a change of substrate of 0.80 eV, against a bar of 0.40 and 1.71 for predicting no change", "least_change_taken_as_resolved": "0.8 eV"}}, "failed": {"a barrier's change between two metals on one substrate": "an error of 0.44 eV, against a bar of 0.40 and 0.38 for predicting no change", "work of separation": "an error in a change of 1.04 J/m², against a bar of 0.45 and 0.54 for predicting no change"}}, "known_limit": "Against measurements of liquid metals on crystals with a gap, this method's works of separation did worse than predicting no change. They are those of ideal, clean faces, and can be many times the measured ones, above all on diamond, SiC and nitrides. Our DFT code often warns that a k-mesh, which is shifted off Γ, lacks the crystal's symmetry. For 107 bulk crystals with that warning, the HSE06 gaps were within 0.1 eV of VASP's. Its effect on the slabs is untested.", "warnings": ["Nothing tests how far the two crystals would react in time, or whether this interface could be grown. Other faces, endings or oxygen contents can give very different values."], "caution": "Some of these results are doubtful; see the notes after them.", "substrate": {"formula": "BiS2", "space_group": "C2/m", "lattice_lengths_A": [15.838, 4.023, 11.448], "face": "(10-1)", "cells_in_the_ending": 1, "outer_planes_before_relaxing": "Bi, S at 0.4 Å, S at 0.9 Å, BiS at 1.4 Å", "on_the_relaxed_bare_face": "each element's outermost atom lies at a depth of 0.0 Å for S and 0.8 Å for Bi", "hse06_gap_eV": 1.23, "r2scan_rvv10_gap_without_spin_orbit_coupling_eV": 1.36, "spin_orbit_coupling_included": true, "bare_ionisation_energy_eV": 6.05, "bare_electron_affinity_eV": 4.83}, "film": {"formula": "NbO", "space_group": "Pm-3m", "lattice_lengths_A": [4.208, 4.208, 4.208], "face": "(100)", "cells_in_the_ending": 1, "outer_planes_before_relaxing": "Nb₂O, NbO₂ at 2.1 Å", "on_the_relaxed_bare_face": "each element's outermost atom lies at a depth of 0.0 Å for O and 0.6 Å for Nb", "note": "The lattice lengths are the unstrained crystal's, and the bare levels the strained film's.", "bare_work_function_eV": 2.97}, "fit": "3 cells of NbO(100) on 1 of BiS₂(10-1), with [010] along [010], in 51.2 Å² and 102 atoms; the film is strained by +0.7% and −4.4% in the plane and +1.0% along its normal", "values": {"electron_barrier_eV": 0.11, "hole_barrier_eV": 1.12, "work_of_separation_J_per_m2": 2.46, "shortest_distance_across_A": 2.57, "interface_dipole_eV": -1.97}, "standard_errors": {}, "definitions": {"electron_barrier_eV": "The substrate's conduction edge less the Fermi level.", "hole_barrier_eV": "The Fermi level less the substrate's valence edge.", "work_of_separation_J_per_m2": "The energy to part the interface into two relaxed slabs, with the film still strained.", "shortest_distance_across_A": "The shortest distance between an atom of the substrate and one of the film.", "interface_dipole_eV": "How far joining raises the film's levels against the substrate's, from where a common vacuum level puts them."}, "search": ["the learned potential PET-MAD, with D3's dispersion, relaxed 32 placings of 2 pairs of endings, and has a work of separation of 2.63 J/m² for this one, against its own bare slabs", "BiS₂ ends, before relaxing and in one cell of its face, in Bi, S at 0.4 Å, S at 0.9 Å, BiS at 1.4 Å", "NbO ends, before relaxing and in one cell of its face, in Nb₂O, NbO₂ at 2.1 Å"], "other_endings": [], "bonding": "shortest distance across 2.57 Å (Nb–S, the film's atom first); contacts within 1.17 times their covalent radii and 0.7 Å of both atoms' shortest: Nb–S 15.6 per nm² at 2.57–2.91 Å, Nb–Bi 5.9 per nm² at 2.98–3.03 Å", "structure": {"cell_A": [[4.023, 0.0, 0.0], [0.0, 12.718, 0.0], [0.0, 0.0, 48.0]], "symbols": "Bi S S Bi S S S S Bi S S Bi Bi S S Bi S S S S Bi S S Bi Bi S S Bi S S S S Bi S S Bi Bi S S Bi S S S S Bi S S Bi Nb O O Nb Nb O Nb O O Nb Nb O Nb O O Nb Nb O Nb O O Nb Nb O Nb O O Nb Nb O Nb O O Nb Nb O Nb O O Nb Nb O Nb O O Nb Nb O Nb O O Nb Nb O", "substrate_atoms": 48, "positions_from_the_learned_potential_A": [[0.01, 1.28, 6.72], [4.0, 5.04, 6.54], [4.01, 11.67, 7.3], [1.98, 6.07, 7.93], [4.02, 8.27, 7.91], [2.02, 1.57, 8.53], [2.01, 3.39, 9.44], [0.0, 9.08, 9.81], [2.01, 11.15, 9.88], [0.0, 5.84, 10.48], [0.0, 0.15, 10.95], [4.02, 3.4, 11.48], [2.01, 7.02, 12.05], [2.01, 10.31, 12.44], [2.01, 4.58, 12.99], [0.0, 11.96, 13.41], [2.01, 1.34, 13.54], [-0.0, 7.09, 14.06], [-0.0, 8.92, 14.99], [2.01, 1.96, 15.52], [4.02, 4.05, 15.65], [2.01, 11.44, 16.07], [2.01, 5.71, 16.62], [2.01, 9.0, 17.01], [-0.0, 12.55, 17.71], [0.0, 3.12, 18.1], [0.0, 10.11, 18.65], [2.01, 4.78, 19.07], [0.0, 6.88, 19.2], [2.01, 12.63, 19.73], [2.01, 1.74, 20.66], [4.02, 7.49, 21.18], [2.01, 9.59, 21.31], [4.02, 4.25, 21.73], [4.02, 11.25, 22.28], [-0.0, 1.81, 22.67], [1.99, 5.63, 23.29], [2.02, 8.66, 23.76], [2.01, 3.13, 24.38], [0.01, 10.23, 24.75], [2.02, 12.37, 24.79], [4.01, 5.88, 25.19], [0.01, 7.56, 26.35], [2.01, 0.52, 26.67], [0.0, 2.43, 26.35], [0.07, 10.11, 29.19], [0.06, 1.72, 29.21], [0.07, 5.89, 28.66], [0.07, 5.9, 41.31], [0.07, 8.01, 41.43], [2.08, 5.89, 41.46], [2.08, 5.89, 39.38], [0.07, 8.0, 39.41], [2.08, 8.01, 39.2], [0.07, 5.89, 37.11], [0.07, 8.01, 37.18], [2.08, 5.89, 37.19], [2.08, 5.89, 35.06], [0.07, 7.97, 35.08], [2.08, 8.02, 35.03], [0.07, 5.91, 32.95], [0.06, 8.03, 32.91], [2.08, 5.89, 32.91], [2.08, 5.92, 30.75], [0.07, 8.09, 30.84], [2.08, 8.06, 30.75], [0.07, 1.66, 41.31], [0.07, 3.77, 41.43], [2.08, 1.65, 41.46], [2.08, 1.65, 39.38], [0.07, 3.76, 39.41], [2.08, 3.77, 39.2], [0.07, 1.65, 37.11], [0.07, 3.77, 37.18], [2.08, 1.65, 37.19], [2.08, 1.65, 35.08], [0.07, 3.77, 35.08], [2.08, 3.77, 35.04], [0.07, 1.65, 32.93], [0.06, 3.78, 32.94], [2.08, 1.63, 32.93], [2.07, 1.65, 30.85], [0.06, 3.65, 30.89], [2.07, 3.77, 30.76], [0.07, 10.14, 41.31], [0.07, 12.25, 41.43], [2.08, 10.13, 41.46], [2.08, 10.13, 39.38], [0.07, 12.24, 39.41], [2.08, 12.25, 39.2], [0.07, 10.13, 37.11], [0.07, 12.25, 37.18], [2.08, 10.13, 37.19], [2.08, 10.13, 35.08], [0.07, 12.23, 35.09], [2.08, 12.25, 35.04], [0.07, 10.15, 32.92], [0.06, 12.26, 32.93], [2.08, 10.15, 32.92], [2.08, 10.16, 30.83], [0.06, 12.2, 30.89], [2.08, 12.27, 30.58]], "relaxed_positions_A": [[0.01, 1.28, 6.72], [4.0, 5.04, 6.54], [4.01, 11.67, 7.3], [1.98, 6.07, 7.93], [4.02, 8.27, 7.91], [2.02, 1.57, 8.53], [2.01, 3.39, 9.44], [0.0, 9.08, 9.81], [2.01, 11.15, 9.88], [0.0, 5.84, 10.48], [0.0, 0.15, 10.95], [4.02, 3.4, 11.48], [2.01, 7.02, 12.05], [2.01, 10.31, 12.44], [2.01, 4.58, 12.99], [0.0, 11.96, 13.41], [2.01, 1.34, 13.54], [0.0, 7.09, 14.06], [0.0, 8.92, 14.99], [2.01, 1.96, 15.52], [4.02, 4.05, 15.65], [2.01, 11.44, 16.07], [2.01, 5.71, 16.62], [2.01, 9.0, 17.01], [0.0, 12.55, 17.71], [0.0, 3.12, 18.1], [0.0, 10.11, 18.65], [2.01, 4.78, 19.07], [0.0, 6.88, 19.2], [2.01, 12.63, 19.73], [2.01, 1.74, 20.66], [4.02, 7.49, 21.18], [2.01, 9.59, 21.31], [4.02, 4.25, 21.73], [4.02, 11.25, 22.28], [0.0, 1.81, 22.67], [2.0, 5.58, 23.38], [2.01, 8.62, 23.73], [2.01, 3.08, 24.46], [0.0, 10.13, 24.77], [2.02, 12.34, 24.76], [4.02, 5.93, 25.27], [0.0, 7.64, 26.36], [2.02, 0.28, 26.72], [0.03, 2.22, 26.52], [0.05, 9.33, 29.26], [0.05, 0.98, 29.27], [0.06, 4.8, 28.61], [0.06, 5.05, 41.39], [0.05, 7.17, 41.51], [2.06, 5.04, 41.54], [2.07, 5.05, 39.47], [0.05, 7.15, 39.5], [2.07, 7.17, 39.29], [0.05, 5.05, 37.2], [0.05, 7.17, 37.27], [2.07, 5.05, 37.28], [2.07, 5.05, 35.1], [0.05, 7.15, 35.21], [2.07, 7.17, 35.04], [0.05, 5.06, 32.95], [0.05, 7.17, 33.0], [2.07, 5.09, 32.96], [2.07, 5.02, 30.8], [0.05, 7.25, 30.96], [2.07, 7.15, 30.68], [0.06, 0.81, 41.39], [0.05, 2.93, 41.51], [2.06, 0.8, 41.54], [2.07, 0.81, 39.47], [0.05, 2.91, 39.5], [2.07, 2.93, 39.29], [0.05, 0.81, 37.2], [0.05, 2.93, 37.27], [2.07, 0.81, 37.28], [2.06, 0.81, 35.14], [0.05, 2.94, 35.2], [2.07, 2.93, 35.03], [0.05, 0.8, 32.98], [0.05, 2.93, 33.02], [2.06, 0.76, 33.02], [2.06, 0.79, 30.93], [0.05, 2.91, 30.97], [2.07, 2.89, 30.97], [0.06, 9.29, 41.39], [0.05, 11.4, 41.51], [2.06, 9.28, 41.54], [2.07, 9.28, 39.47], [0.05, 11.39, 39.5], [2.07, 11.41, 39.29], [0.05, 9.29, 37.2], [0.05, 11.41, 37.27], [2.07, 9.28, 37.28], [2.07, 9.28, 35.13], [0.05, 11.4, 35.22], [2.07, 11.4, 35.06], [0.05, 9.28, 32.95], [0.05, 11.4, 33.03], [2.07, 9.29, 33.01], [2.07, 9.28, 30.87], [0.05, 11.36, 31.0], [2.07, 11.41, 30.66]], "largest_force_eV_per_A": 0.077}, "notes_on_the_results": {"warnings": ["The joined cell has rearranged, moving an atom of S in BiS₂ by 3.9 Å, and another search could end elsewhere.", "The crystals have begun to react or mix, and the values include that. These atoms have lost at least half of their shortest bonds to their own crystal, and are bonded to the other: 2 S of BiS₂ (from Bi to Nb) and 1 Bi of BiS₂ (from S to Nb).", "Alone, the slab of BiS₂ has rearranged, moving an atom of Bi by 3.7 Å. Its bare levels are that slab's, and the work is measured against it.", "The method joins the film to the table's slab again only where under 0.5 J/m² of work is left, so this joined cell is the search's own, and may not be the lowest. A lower one would have a higher work, and could have another line-up and dipole.", "The comparison with measurements had each search's own bare slabs and joined cell, so it doesn't test a work that is found this way.", "The comparison with measurements had no search of the whole zone, and took every spin–orbit shift from r²SCAN, so it doesn't test how the edges of BiS₂ are found here."]}, "run_times": ["structure search with the learned potential PET-MAD and D3 (102 atoms): 211 s on 16 vCPUs (AMD EPYC).", "r²SCAN+rVV10 potentials and edges of a bulk crystal in our DFT code (12 atoms): 11 s on 16 vCPUs (Intel Xeon).", "HSE06 band edges of a bulk crystal in our DFT code (12 atoms): 14 s on 16 vCPUs (AMD EPYC).", "r²SCAN+rVV10 relaxation of a slab in our DFT code, 3 runs (48 to 102 atoms): 40 to 1,268 s each on 16 vCPUs (AMD EPYC, Intel Xeon).", "r²SCAN+rVV10 single point of a slab in our DFT code, 3 runs (48 to 102 atoms): 29 to 414 s each on 16 vCPUs (AMD EPYC, Intel Xeon).", "r²SCAN+rVV10 single point of the table's slab in our DFT code (48 atoms): 85 s on 16 vCPUs (Intel Xeon).", "HSE06 band edges of BiS₂, at listed points and over the zone, in our DFT code (12 atoms): 21 s on 16 vCPUs (AMD EPYC).", "HSE06 band edges of BiS₂ over the zone, without and with spin–orbit coupling, each started from r²SCAN, in our DFT code (12 atoms): 259 s on 16 vCPUs (Intel Xeon)."]}